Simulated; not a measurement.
{"series": "In clusters on monolayer WSe₂", "what_changes": "the number of atoms", "about": "These values are gathered from the members' own records, and the series may have further members that aren't given here. A pair of members is compared in the methods that have both. The methods disagree on it if two put it in opposite orders, each by more than any stated margin, and it's otherwise too close to tell if one is within that margin. Signs are counted likewise. A percentage is null where the mean size is within the margin. Agreement between methods doesn't show that they're right.", "quantities": [{"quantity": "binding of the last atom, against a lone adatom, in eV", "methods_and_checks": ["Slab DFT in our DFT code, on the lowest flat and heaped clusters that a search with learned potentials and DFT found. Each semilocal method relaxed those, and any hybrid's or VASP's values are single points. A positive binding is a gain. One that breaks or much stretches a bond of the slab counts as reacted, and is used only where no other was found, or where most clusters react. A cluster is heaped if an atom sits on top of others, or stands over 1.2 Å above one and clearly further from the slab, so an upright one counts. Any other is called flat, and can be tilted, puckered or even three-dimensional. Either may be a saddle. This method missed our own marks against measurements. In r²SCAN+rVV10, dimers' binding on metals had a median error of 47% (0.09 eV; always guessing the measured median gives 34%), too strong in 6 of 14, with the right sign in 10 of 11 changes over 0.1 eV. Lone atoms' binding, nearly all on metals, had a median error of 26% (0.53 eV; always guessing the measured median gives 15%), too strong in 21 of 26, with the right sign in 48 of 62 changes over 0.1 eV. Whether the flat cluster of six is the lower gave the observed wetting in 50 of 59 pairs, and wrongly said 'wets' in 9 and 'does not wet' in 0, while guessing that metals alone are wetted gets 50. No nitride, silica or passivated face was among these. The search can miss a form's lowest cluster, and the slab, its mesh or a sheet's cell can be too small. A search of twice the effort from another seed, on 25 random pairs whose surface mostly stays intact, ended over 0.1 eV lower for 8 of 129 structures and as much higher for 1 (by at most 1.2 eV, or 11% of that one's binding against free atoms). It found 6 forms that the first hadn't, and missed 3. With a denser mesh (and a metal one layer thicker) or a wider sheet, the binding per atom of 12 clusters of four against free atoms moved by at most 0.09 eV (2%). Heaped less flat moved by at most 0.11 eV (10% of its mean size), but for one case whose new search missed the lowest heap, by 2.0 eV."], "members": [{"member": "2 atoms", "r²SCAN+rVV10": 0.61, "PBEsol": 0.56, "rev-vdW-DF2": 0.48, "HSE06+D3(BJ)": 0.64}, {"member": "3 atoms", "r²SCAN+rVV10": 0.93, "PBEsol": 0.93, "rev-vdW-DF2": 0.82}, {"member": "4 atoms", "note": "Its own record lists doubts.", "r²SCAN+rVV10": 1.58, "PBEsol": 1.59, "rev-vdW-DF2": 1.4}, {"member": "5 atoms", "note": "Its own record lists doubts.", "r²SCAN+rVV10": 0.84, "PBEsol": 0.9, "rev-vdW-DF2": 0.72}, {"member": "6 atoms", "note": "Its own record lists doubts.", "r²SCAN+rVV10": 1.4, "PBEsol": 1.45, "rev-vdW-DF2": 1.26}], "agreement": {"margin": 0.05, "all methods": {"on_each_member's_sign": {"agree": 5, "disagree": 0}, "on_each_pair's_order": {"agree": 9, "disagree": 0, "too_close_to_tell": 1}}, "PBEsol against r²SCAN+rVV10": {"on_each_member's_sign": {"agree": 5, "disagree": 0}, "on_each_pair's_order": {"agree": 9, "disagree": 0, "too_close_to_tell": 1}, "mean_difference": 0.014, "mean_absolute_difference_as_percent_of_the_mean_size": 3.2, "mean_absolute_difference_in_changes_between_members_as_percent_of_their_mean_size": 10.8}, "rev-vdW-DF2 against r²SCAN+rVV10": {"on_each_member's_sign": {"agree": 5, "disagree": 0}, "on_each_pair's_order": {"agree": 10, "disagree": 0}, "mean_difference": -0.136, "mean_absolute_difference_as_percent_of_the_mean_size": 12.7, "mean_absolute_difference_in_changes_between_members_as_percent_of_their_mean_size": 6.4}}}, {"quantity": "heaped less flat, for the whole cluster (positive if flat is lower), in eV", "methods_and_checks": ["Slab DFT in our DFT code, on the lowest flat and heaped clusters that a search with learned potentials and DFT found. Each semilocal method relaxed those, and any hybrid's or VASP's values are single points. A positive binding is a gain. One that breaks or much stretches a bond of the slab counts as reacted, and is used only where no other was found, or where most clusters react. A cluster is heaped if an atom sits on top of others, or stands over 1.2 Å above one and clearly further from the slab, so an upright one counts. Any other is called flat, and can be tilted, puckered or even three-dimensional. Either may be a saddle. This method missed our own marks against measurements. In r²SCAN+rVV10, dimers' binding on metals had a median error of 47% (0.09 eV; always guessing the measured median gives 34%), too strong in 6 of 14, with the right sign in 10 of 11 changes over 0.1 eV. Lone atoms' binding, nearly all on metals, had a median error of 26% (0.53 eV; always guessing the measured median gives 15%), too strong in 21 of 26, with the right sign in 48 of 62 changes over 0.1 eV. Whether the flat cluster of six is the lower gave the observed wetting in 50 of 59 pairs, and wrongly said 'wets' in 9 and 'does not wet' in 0, while guessing that metals alone are wetted gets 50. No nitride, silica or passivated face was among these. The search can miss a form's lowest cluster, and the slab, its mesh or a sheet's cell can be too small. A search of twice the effort from another seed, on 25 random pairs whose surface mostly stays intact, ended over 0.1 eV lower for 8 of 129 structures and as much higher for 1 (by at most 1.2 eV, or 11% of that one's binding against free atoms). It found 6 forms that the first hadn't, and missed 3. With a denser mesh (and a metal one layer thicker) or a wider sheet, the binding per atom of 12 clusters of four against free atoms moved by at most 0.09 eV (2%). Heaped less flat moved by at most 0.11 eV (10% of its mean size), but for one case whose new search missed the lowest heap, by 2.0 eV."], "members": [{"member": "3 atoms", "r²SCAN+rVV10": 0.3, "PBEsol": 0.31, "rev-vdW-DF2": 0.33}, {"member": "4 atoms", "note": "Its own record lists doubts.", "r²SCAN+rVV10": 0.72, "PBEsol": 0.59, "rev-vdW-DF2": 0.63, "HSE06+D3(BJ)": 0.74}, {"member": "5 atoms", "note": "Its own record lists doubts.", "r²SCAN+rVV10": 0.0, "PBEsol": -0.09, "rev-vdW-DF2": 0.03}, {"member": "6 atoms", "note": "Its own record lists doubts.", "r²SCAN+rVV10": -0.12, "PBEsol": -0.37, "rev-vdW-DF2": -0.24, "HSE06+D3(BJ)": 0.26}], "agreement": {"margin": 0.05, "all methods": {"on_each_member's_sign": {"agree": 2, "disagree": 1, "too_close_to_tell": 1}, "on_each_pair's_order": {"agree": 6, "disagree": 0}}, "PBEsol against r²SCAN+rVV10": {"on_each_member's_sign": {"agree": 3, "disagree": 0, "too_close_to_tell": 1}, "on_each_pair's_order": {"agree": 6, "disagree": 0}, "mean_difference": -0.115, "mean_absolute_difference_as_percent_of_the_mean_size": 42.1, "mean_absolute_difference_in_changes_between_members_as_percent_of_their_mean_size": 29.1}, "rev-vdW-DF2 against r²SCAN+rVV10": {"on_each_member's_sign": {"agree": 3, "disagree": 0, "too_close_to_tell": 1}, "on_each_pair's_order": {"agree": 6, "disagree": 0}, "mean_difference": -0.0375, "mean_absolute_difference_as_percent_of_the_mean_size": 23.7, "mean_absolute_difference_in_changes_between_members_as_percent_of_their_mean_size": 20.2}, "HSE06+D3(BJ) against r²SCAN+rVV10": {"on_each_member's_sign": {"agree": 1, "disagree": 1}, "on_each_pair's_order": {"agree": 1, "disagree": 0}, "mean_difference": 0.2, "mean_absolute_difference_as_percent_of_the_mean_size": 47.6, "mean_absolute_difference_in_changes_between_members_as_percent_of_their_mean_size": 42.9}}}]}